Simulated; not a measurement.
{"subject": "Diffusion of Ti in place of Al, with one Al vacancy, along the coincidence interface of Al3Sc(111) with Ti-terminated TiN(111)", "series": ["Vacancies, alone or with a guest, diffusing along the coincidence interface of Al3Sc(111) with Ti-terminated TiN(111), in which the moving element changes", "Diffusion of Ti in place of Al, with one Al vacancy, along interfaces of Al3Sc (L12), in which the liner or cap changes"], "method": "Plane-wave PAW r²SCAN, at a cutoff of 510 eV, with no spin–orbit coupling, zero-point energy, tunnelling or entropy. The periodic cell has 156 sites and one defect, 10.0 Å from its images. Its size is fixed, as are the atoms at its second interface, 14.3 Å away through the Al3Sc and 9.7 Å on the other side. The perfect crystal's cell has 108 sites, and meshes that are about as dense. A learned potential proposed the defect's forms and the hops between them, some of several atoms at once, from 4.5 Å into the Al3Sc, where heights are negative, to 1.0 Å beyond the interface. The guest wasn't tried on the sites of the TiN or inside that, where it may lie lower. An optimiser of ours then relaxed on r²SCAN's forces the forms that might be lowest, and the forms and saddles of the lowest routes, aiming at 0.03 eV/Å, on 4 k-points and with a Gaussian smearing of 0.25 eV. Those runs had no spin. Hops in which atoms pass from site to site in a ring round the cell, or that take an antisite about half its width from the rest of the defect, were left out. Each relaxed hop was traced from end to end, in steps that move no atom by more than about 1 Å, so a short one may have no points but its ends and its top. No frequencies were calculated. Each energy is a single point on 28 k-points, with a search for lower electronic states, extrapolated from a smearing of 0.15 eV. There the program solves a few k-points and interpolates to the rest, and the search's trials take a coarser mesh. The other methods are such single points on r²SCAN's deciding structures, on 28 k-points, scaled to their own volume of Al3Sc: PBEsol (480 eV, lengths × 0.9961) and RPBE (480 eV, lengths × 1.0128). Lengths, charges and moments are r²SCAN's. A route is a chain of hops that carries Ti on without end, at least partly along the named direction, and its migration barrier is its highest point over that defect's lowest form. A guest and its vacancy or extra atom travel together, within about half the cell's width, so routes on which they part are left out. Of the host's atoms only Al was sent from site to site, so forms and routes with antisites weren't sought, though any that turned up count. They could raise or lower the barrier. Each migration barrier counts from the lowest state in its own cell, so where the interface binds the mover it can have a higher one than the crystal and still carry more.", "known_errors": "In random cases without a gap, a second search, twice as hard and on another potential, changed the easiest direction's value by 0.03 eV on average (2% of the mean value), and by over 0.1 eV in 4 of 32, and the other direction's by 0.02 eV on average (1% of the mean value), and by over 0.1 eV in 3 of 32. In tests, mostly of metals' grain boundaries, a new search in a cell of about twice the area changed the easiest direction's value by 0.15 eV on average (8% of the mean value), and by over 0.1 eV in 7 of 12, and the other direction's by 0.13 eV on average (6% of the mean value), and by over 0.1 eV in 3 of 11. One ordered boundary or interface at 0 K isn't a real one, which is more disordered and has many routes. ", "lab_check": "This sort missed its lab check, of activation energies along wires' interfaces. Differences between liners or caps were off by 0.39 eV, or 128% of their measured size. Real liners and caps are often amorphous, and ours are crystals.", "clean_interface": {"method": "r²SCAN", "surface_cells_of_wire_and_partner": [1, 4], "angle_between_their_shortest_lattice_vectors_deg": 0.0, "wire_strain_percent": 0, "partner_principal_strains_percent": [-3.4, -3.4], "wire_thickness_A": 14.3, "partner_thickness_A": 9.7, "wire_atoms_in_a_full_layer": 12, "wire_atoms_added_at_the_interface": 0, "wires_outer_layers": [{"atoms": 12, "spacing_from_the_partners_first_layer_A": 2.33}], "pairs_across_the_interface": {"Al-N": {"shortest_A": 3.82}, "Al-Ti": {"shortest_A": 2.82, "within_3.37_A": {"pairs_per_nm2": 31.1, "mean_A": 2.82}}, "Sc-N": {"shortest_A": 4.02}, "Sc-Ti": {"shortest_A": 3.0, "within_3.96_A": {"pairs_per_nm2": 10.4, "mean_A": 3.0}}}, "work_of_separation_J_m2": 3.97, "work_of_parting_one_layer_within_the_wire_J_m2": 2.72, "found_by": "learned potentials' searches over translations and the number of the wire's formula units, with the lowest forms relaxed in r²SCAN. The orientation and termination were chosen, and the interface was kept sharp."}, "doubts": ["Some of these results are doubtful; see the notes after them."], "in_the_perfect_crystal": [{"defect": "Ti in place of Al, with one Al vacancy", "searched": {"PET-MAD": {"starts": 30, "forms": 10, "paths": 22}, "r²SCAN": {"forms": 9, "paths": 6, "further_tops_looked_at": 1}}, "forms": [{"form": "A", "Ti": {"neighbours_A": {"Al": [2.83, 2.83, 2.83, 2.83, 2.84, 2.84, 2.85, 2.85], "Sc": [2.92, 2.92, 2.96, 2.96]}, "next_atom_beyond_those_A": 4.05, "Voronoi_volume_A3": 16.7, "from_the_nearest_Al_site_A": 0.02, "Bader_charge_e": 0.72, "moment_muB": 1.22}, "emptiest_Al_site_before_it_was_emptied": {"neighbours_A": {"Sc": [2.89, 2.89, 2.89, 2.89], "Al": [2.89, 2.89, 2.89, 2.89, 2.89, 2.89, 2.89, 2.89]}, "next_atom_beyond_those_A": 4.09, "Voronoi_volume_A3": 17.1}, "nearest_atom_to_that_site_now_A": 2.86, "Ti_to_that_A": 4.07, "over_the_lowest_form_eV": {"r²SCAN": 0.0}}, {"form": "B", "Ti": {"neighbours_A": {"Al": [2.83, 2.83, 2.84, 2.84, 2.84, 2.84, 2.85, 2.85], "Sc": [2.95, 2.95, 2.95, 2.95]}, "next_atom_beyond_those_A": 4.07, "Voronoi_volume_A3": 16.8, "from_the_nearest_Al_site_A": 0.01, "Bader_charge_e": 0.71, "moment_muB": 1.24}, "emptiest_Al_site_before_it_was_emptied": {"neighbours_A": {"Sc": [2.89, 2.89, 2.89, 2.89], "Al": [2.89, 2.89, 2.89, 2.89, 2.89, 2.89, 2.89, 2.89]}, "next_atom_beyond_those_A": 4.09, "Voronoi_volume_A3": 17.1}, "nearest_atom_to_that_site_now_A": 2.85, "Ti_to_that_A": 7.64, "over_the_lowest_form_eV": {"r²SCAN": 0.08}}, {"form": "C", "Ti": {"neighbours_A": {"Al": [2.83, 2.83, 2.83, 2.84, 2.84, 2.84, 2.84, 2.84], "Sc": [2.95, 2.95, 2.95, 2.96]}, "next_atom_beyond_those_A": 4.08, "Voronoi_volume_A3": 16.8, "from_the_nearest_Al_site_A": 0.0, "Bader_charge_e": 0.72, "moment_muB": 1.23}, "emptiest_Al_site_before_it_was_emptied": {"neighbours_A": {"Sc": [2.89, 2.89, 2.89, 2.89], "Al": [2.89, 2.89, 2.89, 2.89, 2.89, 2.89, 2.89, 2.89]}, "next_atom_beyond_those_A": 4.09, "Voronoi_volume_A3": 17.1}, "nearest_atom_to_that_site_now_A": 2.86, "Ti_to_that_A": 7.64, "over_the_lowest_form_eV": {"r²SCAN": 0.09}}, {"form": "D", "Ti": {"neighbours_A": {"Al": [2.82, 2.83, 2.83, 2.83, 2.84, 2.85, 2.85, 2.86], "Sc": [2.95, 2.95, 2.95, 2.95]}, "next_atom_beyond_those_A": 4.06, "Voronoi_volume_A3": 16.8, "from_the_nearest_Al_site_A": 0.01, "Bader_charge_e": 0.71, "moment_muB": 1.25}, "emptiest_Al_site_before_it_was_emptied": {"neighbours_A": {"Sc": [2.89, 2.89, 2.89, 2.89], "Al": [2.89, 2.89, 2.89, 2.89, 2.89, 2.89, 2.89, 2.89]}, "next_atom_beyond_those_A": 4.09, "Voronoi_volume_A3": 17.1}, "nearest_atom_to_that_site_now_A": 2.85, "Ti_to_that_A": 5.01, "over_the_lowest_form_eV": {"r²SCAN": 0.14}}, {"form": "E", "Ti": {"neighbours_A": {"Al": [2.8, 2.8, 2.84, 2.86, 2.9, 2.9, 2.92], "Sc": [2.93, 2.93, 2.97, 2.98]}, "next_atom_beyond_those_A": 3.9, "Voronoi_volume_A3": 18.7, "from_the_nearest_Al_site_A": 0.13, "Bader_charge_e": 0.68, "moment_muB": 1.36}, "emptiest_Al_site_before_it_was_emptied": {"neighbours_A": {"Sc": [2.89, 2.89, 2.89, 2.89], "Al": [2.89, 2.89, 2.89, 2.89, 2.89, 2.89, 2.89, 2.89]}, "next_atom_beyond_those_A": 4.09, "Voronoi_volume_A3": 17.1}, "nearest_atom_to_that_site_now_A": 2.77, "Ti_to_that_A": 2.77, "over_the_lowest_form_eV": {"r²SCAN": 0.35}}], "main_hops": [{"hop": 1, "between_forms": ["E", "E"], "atoms_that_move_A": [["Ti", 2.65]], "Ti_at_the_top": {"neighbours_A": {"Al": [2.6, 2.6, 3.0, 3.0, 3.22, 3.22], "Sc": [2.77, 2.77]}, "next_atom_beyond_those_A": 3.73, "Voronoi_volume_A3": 21.6, "Bader_charge_e": 0.59, "moment_muB": 1.13}, "top_over_its_two_ends_eV": {"r²SCAN": [0.62, 0.62]}, "top_over_the_lowest_form_eV": {"r²SCAN": 0.97}}, {"hop": 2, "between_forms": ["one that isn't listed", "B"], "atoms_that_move_A": [["Al", 2.83]], "Al_at_the_top": {"neighbours_A": {"Al": [2.54, 2.54, 2.94, 2.95], "Sc": [2.78, 2.78]}, "next_atom_beyond_those_A": 3.43, "Voronoi_volume_A3": 21.6, "Bader_charge_e": -0.73, "moment_muB": 0.0}, "top_over_the_lowest_form_eV": {"r²SCAN": 1.08}}, {"hop": 3, "between_forms": ["A", "E"], "atoms_that_move_A": [["Al", 2.8]], "Al_at_the_top": {"neighbours_A": {"Al": [2.58, 2.58, 3.01, 3.09, 3.22], "Sc": [2.74, 2.74], "Ti": [3.22]}, "next_atom_beyond_those_A": 3.62, "Voronoi_volume_A3": 21.5, "Bader_charge_e": -0.71, "moment_muB": 0.01}, "top_over_its_two_ends_eV": {"r²SCAN": [1.12, 0.77]}, "top_over_the_lowest_form_eV": {"r²SCAN": 1.12}}, {"hop": 4, "between_forms": ["A", "D"], "atoms_that_move_A": [["Al", 2.87]], "Al_at_the_top": {"neighbours_A": {"Al": [2.53, 2.55, 2.89, 2.91], "Sc": [2.79, 2.79]}, "next_atom_beyond_those_A": 3.51, "Voronoi_volume_A3": 21.6, "Bader_charge_e": -0.72, "moment_muB": 0.0}, "top_over_its_two_ends_eV": {"r²SCAN": [1.13, 1.0]}, "top_over_the_lowest_form_eV": {"r²SCAN": 1.13}}, {"hop": 5, "between_forms": ["B", "D"], "atoms_that_move_A": [["Al", 2.83]], "Al_at_the_top": {"neighbours_A": {"Al": [2.54, 2.54, 2.93, 2.94], "Sc": [2.78, 2.78]}, "next_atom_beyond_those_A": 3.45, "Voronoi_volume_A3": 21.6, "Bader_charge_e": -0.72, "moment_muB": 0.0}, "top_over_its_two_ends_eV": {"r²SCAN": [1.08, 1.02]}, "top_over_the_lowest_form_eV": {"r²SCAN": 1.16}}], "lowest_route_in_any_direction": {"hops_in_a_repeat": 18, "repeat_A": 4.09, "highest_hop": 5, "migration_barrier_eV": {"r²SCAN": 1.16, "PBEsol": 1.09, "RPBE": 1.01}}}], "at_the_interface": [{"defect": "Ti in place of Al, with one Al vacancy", "searched": {"PET-MAD": {"starts": 50, "forms": 18, "paths": 68}, "r²SCAN": {"forms": 4, "paths": 7, "further_tops_looked_at": 1}}, "forms": [{"form": "A", "Ti": {"height_A": -3.56, "neighbours_A": {"Al": [2.82, 2.83, 2.87, 2.87, 2.89, 2.9, 2.91, 2.93], "Sc": [2.83, 2.93, 2.95, 2.95]}, "next_atom_beyond_those_A": 4.08, "Voronoi_volume_A3": 17.1, "from_the_nearest_Al_site_A": 0.04, "moment_muB": 1.29}, "emptiest_Al_site_before_it_was_emptied": {"height_A": -3.58, "neighbours_A": {"Sc": [2.83, 2.87, 2.89, 2.89], "Al": [2.85, 2.85, 2.91, 2.91, 2.93, 2.93, 2.96, 2.96]}, "next_atom_beyond_those_A": 4.08, "Voronoi_volume_A3": 17.2}, "nearest_atom_to_that_site_now_A": 2.75, "Ti_to_that_A": 5.76, "over_the_lowest_form_eV": {"r²SCAN": 0.0}}, {"form": "B", "Ti": {"height_A": -3.51, "neighbours_A": {"Al": [2.77, 2.83, 2.89, 2.92, 2.96, 2.96, 3.0], "Sc": [2.89, 2.92, 2.94, 2.96]}, "next_atom_beyond_those_A": 3.87, "Voronoi_volume_A3": 19.1, "from_the_nearest_Al_site_A": 0.18, "moment_muB": 1.3}, "emptiest_Al_site_before_it_was_emptied": {"height_A": -3.58, "neighbours_A": {"Sc": [2.83, 2.87, 2.89, 2.89], "Al": [2.85, 2.85, 2.91, 2.91, 2.93, 2.93, 2.96, 2.96]}, "next_atom_beyond_those_A": 4.08, "Voronoi_volume_A3": 17.2}, "nearest_atom_to_that_site_now_A": 2.7, "Ti_to_that_A": 2.7, "over_the_lowest_form_eV": {"r²SCAN": 0.2}}, {"form": "C", "Ti": {"height_A": -3.59, "neighbours_A": {"Sc": [2.82, 2.93, 2.94, 2.94], "Al": [2.85, 2.86, 2.86, 2.88, 2.88, 2.92, 2.93]}, "next_atom_beyond_those_A": 4.02, "Voronoi_volume_A3": 18.4, "from_the_nearest_Al_site_A": 0.03, "moment_muB": 1.37}, "emptiest_Al_site_before_it_was_emptied": {"height_A": -3.58, "neighbours_A": {"Sc": [2.83, 2.87, 2.89, 2.89], "Al": [2.85, 2.85, 2.91, 2.91, 2.93, 2.93, 2.96, 2.96]}, "next_atom_beyond_those_A": 4.08, "Voronoi_volume_A3": 17.2}, "nearest_atom_to_that_site_now_A": 2.77, "Ti_to_that_A": 2.91, "over_the_lowest_form_eV": {"r²SCAN": 0.34}}], "main_hops": [{"hop": 1, "between_forms": ["one that isn't listed", "C"], "atoms_that_move_A": [["Al", 2.81]], "Al_at_the_top": {"height_A": -3.25, "neighbours_A": {"Al": [2.52, 2.54, 2.91, 2.95], "Sc": [2.8, 2.81]}, "next_atom_beyond_those_A": 3.49, "Voronoi_volume_A3": 21.6, "moment_muB": 0.0}, "top_over_the_lowest_form_eV": {"r²SCAN": 1.15}}, {"hop": 2, "between_forms": ["C", "C"], "atoms_that_move_A": [["Ti", 2.89]], "Ti_at_the_top": {"height_A": -3.98, "neighbours_A": {"Al": [2.56, 2.58, 2.81, 2.81], "Sc": [2.77, 2.88]}, "next_atom_beyond_those_A": 3.63, "Voronoi_volume_A3": 21.7, "moment_muB": 1.16}, "top_over_its_two_ends_eV": {"r²SCAN": [0.89, 0.89]}, "top_over_the_lowest_form_eV": {"r²SCAN": 1.24}}, {"hop": 3, "between_forms": ["A", "B"], "atoms_that_move_A": [["Al", 2.99]], "Al_at_the_top": {"height_A": -4.03, "neighbours_A": {"Al": [2.53, 2.57, 2.83, 2.83], "Sc": [2.76, 2.82]}, "next_atom_beyond_those_A": 3.57, "Voronoi_volume_A3": 21.6, "moment_muB": 0.0}, "top_over_its_two_ends_eV": {"r²SCAN": [1.28, 1.08]}, "top_over_the_lowest_form_eV": {"r²SCAN": 1.28}}], "lowest_route_along_[10-1]": {"hops_in_a_repeat": 16, "repeat_A": {"[10-1]": 2.89, "[-12-1]": 5.0}, "highest_hop": 3, "migration_barrier_eV": {"r²SCAN": 1.28, "PBEsol": 1.24, "RPBE": 1.12}}, "lowest_route_along_[-12-1]": {"hops_in_a_repeat": 16, "repeat_A": {"[10-1]": 2.89, "[-12-1]": 5.0}, "highest_hop": 3, "migration_barrier_eV": {"r²SCAN": 1.28, "PBEsol": 1.24, "RPBE": 1.12}}}], "result": {"in the perfect crystal": {"migration_barrier_eV": {"r²SCAN": 1.16, "PBEsol": 1.09, "RPBE": 1.01}}, "along [10-1]": {"migration_barrier_eV": {"r²SCAN": 1.28, "PBEsol": 1.24, "RPBE": 1.12}}, "along [-12-1]": {"migration_barrier_eV": {"r²SCAN": 1.28, "PBEsol": 1.24, "RPBE": 1.12}}, "segregation_energy_eV_negative_if_bound": {"r²SCAN": 0.12, "PBEsol": 0.22, "RPBE": 0.2}, "easiest_top_over_the_lowest_state_in_the_perfect_crystal_eV": {"r²SCAN": 1.39, "PBEsol": 1.46, "RPBE": 1.32}, "easiest_direction_less_the_perfect_crystal_eV": {"r²SCAN": 0.12, "PBEsol": 0.15, "RPBE": 0.11}, "agreement": "The methods agree on the sign. In r²SCAN, PBEsol and RPBE the migration barrier is higher along the interface. They span 0.04 eV, or 27% of the largest.", "with_the_segregation_energy_counted": {"about": "That difference plus the segregation energy is the change in the activation energy of the flux that this defect carries, while it's dilute and in equilibrium with the perfect crystal. A strongly bound one soon fills its sites, and then gains less. Another defect may carry more.", "easiest_direction_less_the_perfect_crystal_eV": {"r²SCAN": 0.24, "PBEsol": 0.36, "RPBE": 0.31}, "agreement": "The methods agree on the sign. In r²SCAN, PBEsol and RPBE that flux has a higher activation energy along the interface. They span 0.12 eV, or 33% of the largest."}, "log10_rates": {"about": "The common logarithm of (kT/h) exp(−E/kT), per second, with that migration barrier as E. The prefactor is assumed, and entropies and correlation are left out, so it may be off by a few powers of ten. It's for a defect that is already there.", "at_100_C": {"easiest direction": {"r²SCAN": -4.4, "PBEsol": -3.9, "RPBE": -2.2, "spread": 2.2}, "perfect crystal": {"r²SCAN": -2.8, "PBEsol": -1.8, "RPBE": -0.8, "spread": 2.0}}, "at_400_C": {"easiest direction": {"r²SCAN": 3.6, "PBEsol": 3.9, "RPBE": 4.8, "spread": 1.2}, "perfect crystal": {"r²SCAN": 4.5, "PBEsol": 5.0, "RPBE": 5.6, "spread": 1.1}}}}, "structures": {"of": "Ti in place of Al, with one Al vacancy, at the interface, relaxed in r²SCAN", "cell_A": [[8.6688, 5.0049, 0.0], [-8.6688, 5.0049, 0.0], [0.0, 0.0, 23.9776]], "interface_at_z_A": 11.99, "symbols": "Sc N N N N Ti Ti Ti Ti Sc N N N N Ti Ti Ti Ti Sc N N N N Ti Ti Ti Ti Al Al Al Al Al Al Al Al Al Sc Sc Sc Sc Sc Ti Ti Ti Ti N N N N Ti Ti Ti Ti N N N N Ti Ti Ti Ti Sc Sc Sc Sc Sc Ti Ti Ti Ti N N N N Ti Ti Ti Ti N N N N Ti Ti Ti Ti Sc Sc Sc Sc Sc Ti Ti Ti Ti N N N N Ti Ti Ti Ti N N N N Ti Ti Ti Ti Al Al Al Al Al Al Al Al Al Al Al Al Al Al Al Al Al Al Al Al Al Al Al Al Al Al Al Al Al Al Al Al Al Al Al Al Al Al Al Al Al Al Al Ti", "lowest_form_A": [[1.44, 4.17, 23.0], [1.44, 0.84, 19.34], [2.9, 3.34, 19.35], [4.33, 0.85, 19.35], [-0.01, 3.34, 19.35], [0.01, 0.01, 20.51], [1.44, 2.5, 20.51], [2.88, 0.01, 20.51], [-1.45, 2.51, 20.58], [-1.45, 9.18, 23.0], [-1.45, 5.84, 19.34], [0.01, 8.34, 19.35], [1.44, 5.85, 19.35], [-2.9, 8.34, 19.35], [-2.88, 5.01, 20.51], [-1.45, 7.5, 20.51], [-0.01, 5.01, 20.51], [-4.34, 7.51, 20.58], [4.33, 9.18, 23.0], [4.33, 5.84, 19.34], [5.79, 8.34, 19.35], [7.22, 5.85, 19.35], [2.88, 8.34, 19.35], [2.9, 5.01, 20.51], [4.33, 7.5, 20.51], [5.77, 5.01, 20.51], [1.44, 7.51, 20.58], [0.05, 1.64, 22.81], [-1.45, 4.23, 22.81], [2.84, 1.64, 22.81], [-2.84, 6.65, 22.81], [-4.34, 9.23, 22.81], [-0.05, 6.65, 22.81], [2.94, 6.65, 22.81], [1.44, 9.23, 22.81], [5.73, 6.65, 22.81], [-1.45, 2.52, 1.28], [1.42, 0.84, 3.66], [1.45, 4.16, 6.01], [-1.49, 2.46, 8.43], [1.45, 0.83, 10.68], [2.9, -0.0, 13.17], [-1.44, 2.51, 13.11], [5.78, -0.0, 13.16], [1.45, 2.52, 13.15], [1.45, 4.17, 14.33], [-0.0, 1.68, 14.33], [-1.44, 4.17, 14.34], [2.9, 1.68, 14.33], [0.01, 3.34, 15.56], [4.34, 0.83, 15.56], [2.89, 3.34, 15.56], [1.45, 0.84, 15.56], [1.45, 2.51, 16.84], [0.0, 0.0, 16.84], [-1.44, 2.51, 16.84], [2.89, 0.0, 16.84], [0.0, 1.67, 18.12], [1.44, 4.17, 18.12], [2.89, 1.67, 18.12], [-1.44, 4.18, 18.12], [-4.34, 7.51, 1.28], [-1.47, 5.86, 3.66], [-1.45, 9.2, 6.04], [-4.33, 7.54, 8.43], [-1.46, 5.85, 10.7], [0.01, 5.01, 13.18], [-4.33, 7.5, 13.1], [2.89, 5.0, 13.15], [-1.44, 7.52, 13.18], [-1.45, 9.18, 14.34], [-2.9, 6.68, 14.33], [-4.33, 9.17, 14.32], [0.01, 6.68, 14.34], [-2.89, 8.35, 15.56], [1.45, 5.84, 15.56], [0.0, 8.34, 15.57], [-1.44, 5.84, 15.56], [-1.44, 7.51, 16.84], [-2.89, 5.01, 16.84], [-4.33, 7.51, 16.84], [0.0, 5.01, 16.84], [-2.89, 6.68, 18.12], [-1.44, 9.18, 18.12], [-0.0, 6.68, 18.12], [-4.34, 9.18, 18.12], [1.44, 7.52, 1.28], [4.32, 5.86, 3.66], [4.31, 9.2, 6.04], [1.45, 7.56, 8.42], [4.39, 5.83, 10.61], [5.79, 5.0, 13.15], [1.45, 7.51, 13.12], [8.67, 5.0, 13.18], [4.34, 7.51, 13.17], [4.34, 9.18, 14.33], [2.89, 6.68, 14.33], [1.45, 9.17, 14.34], [5.79, 6.68, 14.33], [2.89, 8.34, 15.56], [7.22, 5.84, 15.56], [5.78, 8.35, 15.56], [4.34, 5.84, 15.55], [4.34, 7.51, 16.84], [2.89, 5.01, 16.84], [1.45, 7.51, 16.84], [5.78, 5.01, 16.84], [2.89, 6.68, 18.12], [4.34, 9.18, 18.12], [5.78, 6.68, 18.12], [1.44, 9.18, 18.12], [2.86, 0.02, 1.3], [1.44, 2.48, 1.3], [0.01, 0.02, 1.3], [2.89, 3.34, 3.67], [4.32, 0.86, 3.67], [-0.03, 3.35, 3.67], [-0.04, 1.68, 6.05], [-1.44, 4.19, 6.07], [2.89, 1.69, 6.04], [1.42, 2.55, 8.4], [2.82, 5.01, 8.39], [2.87, 3.39, 10.84], [4.33, 0.78, 10.86], [0.04, 3.38, 10.84], [-0.03, 5.03, 1.3], [-1.45, 7.49, 1.3], [-2.88, 5.03, 1.3], [-0.01, 8.35, 3.67], [1.42, 5.87, 3.67], [-2.9, 8.36, 3.67], [-2.9, 6.72, 6.06], [-4.34, 9.22, 6.06], [-0.02, 6.66, 6.07], [-1.44, 7.53, 8.41], [-0.06, 9.98, 8.44], [-0.02, 8.35, 10.89], [1.45, 5.8, 10.84], [-2.82, 8.36, 10.87], [5.76, 5.03, 1.3], [4.33, 7.5, 1.3], [2.9, 5.03, 1.3], [5.78, 8.35, 3.69], [7.21, 5.85, 3.67], [2.87, 8.36, 3.66], [2.85, 6.7, 6.02], [1.42, 9.17, 6.02], [5.76, 6.69, 6.04], [2.91, 10.02, 8.4], [4.31, 7.55, 8.39], [5.79, 10.02, 8.39], [5.74, 8.34, 10.86], [7.26, 5.78, 10.89], [2.94, 8.35, 10.88], [-0.01, 4.99, 8.43]], "top_of_the_easiest_route_A": [[1.44, 4.17, 23.0], [1.44, 0.84, 19.34], [2.9, 3.34, 19.35], [4.33, 0.85, 19.35], [-0.01, 3.34, 19.35], [0.01, 0.01, 20.51], [1.44, 2.5, 20.51], [2.88, 0.01, 20.51], [-1.45, 2.51, 20.58], [-1.45, 9.18, 23.0], [-1.45, 5.84, 19.34], [0.01, 8.34, 19.35], [1.44, 5.85, 19.35], [-2.9, 8.34, 19.35], [-2.88, 5.01, 20.51], [-1.45, 7.5, 20.51], [-0.01, 5.01, 20.51], [-4.34, 7.51, 20.58], [4.33, 9.18, 23.0], [4.33, 5.84, 19.34], [5.79, 8.34, 19.35], [7.22, 5.85, 19.35], [2.88, 8.34, 19.35], [2.9, 5.01, 20.51], [4.33, 7.5, 20.51], [5.77, 5.01, 20.51], [1.44, 7.51, 20.58], [0.05, 1.64, 22.81], [-1.45, 4.23, 22.81], [2.84, 1.64, 22.81], [-2.84, 6.65, 22.81], [-4.34, 9.23, 22.81], [-0.05, 6.65, 22.81], [2.94, 6.65, 22.81], [1.44, 9.23, 22.81], [5.73, 6.65, 22.81], [-1.45, 2.5, 1.28], [1.44, 0.82, 3.65], [1.51, 4.14, 6.01], [-1.5, 2.43, 8.42], [1.44, 0.84, 10.69], [2.9, 0.01, 13.17], [-1.45, 2.51, 13.13], [5.77, 0.0, 13.17], [1.44, 2.52, 13.16], [1.44, 4.18, 14.34], [-0.01, 1.68, 14.34], [-1.45, 4.17, 14.34], [2.89, 1.68, 14.33], [0.0, 3.34, 15.57], [4.33, 0.84, 15.56], [2.89, 3.34, 15.56], [1.44, 0.84, 15.56], [1.44, 2.51, 16.84], [-0.0, 0.01, 16.84], [-1.45, 2.51, 16.84], [2.89, 0.0, 16.84], [0.0, 1.67, 18.12], [1.44, 4.18, 18.12], [2.89, 1.67, 18.12], [-1.45, 4.18, 18.12], [-4.33, 7.5, 1.27], [-1.44, 5.83, 3.65], [-1.47, 9.18, 6.06], [-4.34, 7.51, 8.38], [-1.45, 5.88, 10.7], [0.0, 5.01, 13.2], [-4.34, 7.51, 13.1], [2.88, 5.01, 13.16], [-1.45, 7.52, 13.17], [-1.45, 9.18, 14.34], [-2.9, 6.68, 14.33], [-4.34, 9.17, 14.33], [0.0, 6.68, 14.34], [-2.89, 8.35, 15.56], [1.44, 5.84, 15.57], [-0.0, 8.35, 15.57], [-1.45, 5.84, 15.57], [-1.45, 7.51, 16.84], [-2.89, 5.01, 16.84], [-4.34, 7.51, 16.84], [-0.0, 5.01, 16.84], [-2.89, 6.68, 18.12], [-1.45, 9.18, 18.12], [-0.0, 6.68, 18.12], [-4.34, 9.18, 18.12], [1.44, 7.51, 1.28], [4.34, 5.84, 3.62], [4.34, 9.2, 6.04], [1.51, 7.52, 8.44], [4.33, 5.87, 10.65], [5.78, 5.0, 13.16], [1.44, 7.52, 13.12], [8.66, 5.01, 13.19], [4.33, 7.52, 13.19], [4.33, 9.18, 14.34], [2.88, 6.68, 14.34], [1.45, 9.18, 14.34], [5.78, 6.68, 14.34], [2.89, 8.35, 15.57], [7.22, 5.84, 15.57], [5.78, 8.35, 15.57], [4.33, 5.84, 15.56], [4.33, 7.51, 16.84], [2.89, 5.01, 16.84], [1.44, 7.51, 16.84], [5.78, 5.01, 16.84], [2.89, 6.68, 18.12], [4.33, 9.18, 18.12], [5.78, 6.68, 18.12], [1.44, 9.18, 18.12], [2.87, 0.01, 1.3], [1.44, 2.46, 1.28], [0.02, 0.0, 1.3], [2.87, 3.33, 3.61], [4.34, 0.85, 3.67], [-0.01, 3.33, 3.67], [-0.02, 1.65, 6.04], [-1.39, 4.17, 6.08], [2.88, 1.64, 6.02], [1.43, 2.51, 8.38], [4.35, 5.3, 7.95], [2.83, 3.4, 10.83], [4.34, 0.79, 10.85], [0.02, 3.37, 10.87], [-0.02, 5.01, 1.3], [-1.44, 7.47, 1.28], [-2.87, 5.01, 1.29], [0.01, 8.33, 3.68], [1.44, 5.85, 3.67], [-2.85, 8.34, 3.62], [-2.85, 6.66, 6.04], [-4.32, 8.97, 5.81], [0.02, 6.62, 6.1], [-1.4, 7.51, 8.4], [-0.04, 9.97, 8.43], [-0.03, 8.38, 10.89], [1.43, 5.82, 10.88], [-2.87, 8.39, 10.83], [5.76, 5.02, 1.29], [4.34, 7.48, 1.29], [2.91, 5.02, 1.28], [5.79, 8.35, 3.66], [7.22, 5.84, 3.66], [2.89, 8.35, 3.66], [2.87, 6.69, 5.99], [1.43, 9.14, 6.02], [5.8, 6.71, 5.98], [2.86, 10.06, 8.37], [4.34, 7.8, 8.55], [5.89, 10.04, 8.37], [5.76, 8.36, 10.9], [7.23, 5.79, 10.9], [2.93, 8.37, 10.91], [0.13, 4.94, 8.48]]}, "notes_on_the_results": {"doubts": ["For Ti in place of Al, with one Al vacancy, at the interface: the final single point at its lowest form is magnetic, which lowers it by 0.29 eV in r²SCAN, 0.05 eV in PBEsol and 0.11 eV in RPBE, and it wasn't relaxed in that state.", "For Ti in place of Al, with one Al vacancy, at the interface: the final single point at its highest point along [10-1] is magnetic, which lowers it by 0.27 eV in r²SCAN and 0.11 eV in RPBE, and it wasn't relaxed in that state.", "For Ti in place of Al, with one Al vacancy, at the interface: the final single point at its highest point along [-12-1] is magnetic, which lowers it by 0.27 eV in r²SCAN and 0.11 eV in RPBE, and it wasn't relaxed in that state.", "For Ti in place of Al, with one Al vacancy, in the perfect crystal: the final single point at its lowest form is magnetic, which lowers it by 0.17 eV in r²SCAN, and it wasn't relaxed in that state.", "For Ti in place of Al, with one Al vacancy, in the perfect crystal: the final single point at its highest point in any direction is magnetic, which lowers it by 0.17 eV in r²SCAN, and it wasn't relaxed in that state."]}, "run_times": ["search for forms and paths on the learned potential PET-MAD (155 atoms): 486 s on 16 vCPUs (AMD EPYC).", "r²SCAN relaxations of forms, paths and saddles in the DFT code, 6 runs (155 atoms): 13 to 67 s each on one H100.", "force constants on the learned potential PET-MAD, from which DFT's optimiser starts, 5 runs (155 atoms): 38 to 129 s each on 8 vCPUs (Intel Xeon).", "search for forms and paths on the learned potential PET-MAD, 8 runs (107 to 155 atoms): 2 to 332 s each on 8 vCPUs (AMD EPYC, Intel Xeon).", "r²SCAN single point, with a search for lower electronic states, in the DFT code, 6 runs (155 atoms): 49 to 88 s each on one H100.", "PBEsol stresses of the perfect crystal, for its lattice, in the DFT code (4 atoms): 5 s on 16 vCPUs (AMD EPYC).", "PBEsol single point, with a search for lower electronic states, in the DFT code, 3 runs (155 atoms): 27 to 29 s each on one H100.", "RPBE stresses of the perfect crystal, for its lattice, in the DFT code (4 atoms): 5 s on 16 vCPUs (AMD EPYC).", "RPBE single point, with a search for lower electronic states, in the DFT code, 3 runs (155 atoms): 27 to 31 s each on one H100.", "r²SCAN single point, with a search for lower electronic states, in the DFT code (156 atoms): 36 s on one H200.", "PBEsol single point, with a search for lower electronic states, in the DFT code (156 atoms): 19 s on one H200.", "RPBE single point, with a search for lower electronic states, in the DFT code (156 atoms): 25 s on one H200.", "r²SCAN relaxations of forms, paths and saddles in the DFT code, 13 runs (107 atoms): 157 to 473 s each on 8 vCPUs (AMD EPYC 9755).", "r²SCAN single point, with a search for lower electronic states, in the DFT code, 11 runs (107 to 108 atoms): 396 to 902 s each on 8 vCPUs (AMD EPYC, AMD EPYC 9755).", "PBEsol single point, with a search for lower electronic states, in the DFT code, 4 runs (107 to 108 atoms): 115 to 545 s each on 8 vCPUs (AMD EPYC, AMD EPYC 9755).", "RPBE single point, with a search for lower electronic states, in the DFT code, 4 runs (107 to 108 atoms): 118 to 590 s each on 8 vCPUs (AMD EPYC, AMD EPYC 9755)."]}